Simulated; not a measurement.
{"formula": "RbBa2ReN4", "space_group": "P2_1", "property": "elastic stiffness", "method": {"name": "r²SCAN, from the stresses under strains of about 1% with the atoms relaxed, at 0 K", "program": "dft", "known_error": "In our tests of r²SCAN on semiconductors and insulators without moments, the bulk modulus was typically 6% from the measured one (167 crystals), and the shear modulus 4%, mostly too high (57)."}, "notes": ["The constants are the independent ones, in Voigt's notation, with x along a and y in the plane of a and b.", "The first three moduli are a polycrystal's, as Hill's means of Reuss's and Voigt's bounds, and they give the sound speeds and the Debye temperature. The hydrostatic bulk modulus is a single crystal's, in the limit of zero pressure. The minimum conductivity is Cahill's estimate of what vibrations alone would carry in the same solid fully disordered, at high temperature, and isn't the crystal's.", "An elastically stable crystal can still have unstable vibrations.", "The values leave out spin–orbit coupling.", "The remaining notes are on the crystal's structure and ground state.", "The gap in r²SCAN is typically 20 to 30% too narrow, by our tests."], "values": {"bulk_modulus_GPa": 51.3, "shear_modulus_GPa": 18.6, "young_modulus_GPa": 49.7, "poisson_ratio": 0.34, "elastically_stable": true, "elastic_constants_GPa": {"C11": 91.2, "C12": 27.0, "C13": 44.3, "C22": 68.0, "C23": 41.3, "C33": 87.5, "C44": 24.9, "C55": 23.3, "C66": 10.4, "C15": 10.9, "C25": -8.0, "C35": -3.8, "C46": -4.7}, "density_g_per_cm3": 6.05, "hydrostatic_bulk_modulus_GPa": 50.3, "bulk_modulus_bounds_GPa": [50.3, 52.4], "shear_modulus_bounds_GPa": [16.5, 20.7], "universal_anisotropy_index": 1.3, "bulk_over_shear_modulus": 2.77, "young_moduli_along_x_y_z_GPa": [59.7, 45.4, 52.0], "linear_compressibilities_along_x_y_z_per_TPa": [6.03, 10.3, 3.58], "longitudinal_sound_speed_km_per_s": 3.55, "transverse_sound_speed_km_per_s": 1.75, "mean_sound_speed_km_per_s": 1.97, "debye_temperature_K": 213, "minimum_lattice_thermal_conductivity_W_per_m_K": 0.52}, "structure": {"cell": {"a": 6.377, "b": 6.28, "c": 8.32, "beta": 97.07}, "sites": [["Rb", "2a", 0.2084, 0, 0.1956], ["Ba", "2a", 0.2651, 0.4539, 0.4961], ["Ba", "2a", 0.2972, 0.5302, 0.9986], ["Re", "2a", 0.2498, 0.987, 0.7264], ["N", "2a", 0.0287, 0.9207, 0.8362], ["N", "2a", 0.1546, 0.0246, 0.5153], ["N", "2a", 0.3868, 0.2333, 0.7961], ["N", "2a", 0.4453, 0.7752, 0.7549]], "relaxed_in": "r²SCAN", "starting_structure": "a guess, made by putting other elements into another crystal's structure, and relaxing or resizing it with learned potentials"}, "ground_state": {"method": "r²SCAN", "program": "dft", "energy_above_hull_meV_per_atom": 0, "magnetic_order": "none"}, "notes_on_the_results": {"notes": ["The remaining notes are on the crystal's structure and ground state.", "The crystal's relaxation began in space group P1 with 16 atoms in the primitive cell, and ended within 0.03 Å of the higher symmetry of space group P2_1."]}, "run_times": {"this_property": ["r²SCAN relaxation in a fixed cell for the elastic constants, 13 runs (16 atoms, 60 k-points): from 6 s (1 step) to 54 s (6 steps) on 16 vCPUs, summing to 7.2 min."]}}